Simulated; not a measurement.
{"formula": "SnGe2O4", "space_group": "P4_2/mbc", "property": "band gap", "method": {"name": "HSE06, without phonons or spin–orbit coupling, but for the values that name the coupling", "program": "dft", "known_error": "In our tests on 31 oxides and halides of Zn, Cd, Ga, In, Ge, Sn or Sb, HSE06's gap was nearly always narrower than the measured one, by 0.55 eV on average."}, "notes": ["The change that spin–orbit coupling makes to the gap is from HSE06 made self-consistent with it."], "values": {"band_gap_eV": 2.63, "gap_type": "indirect", "valence_top_at": "M", "conduction_bottom_at": "Γ", "least_direct_gap_eV": 2.68, "least_direct_gap_at": "Γ", "band_gap_with_spin_orbit_eV": 2.63, "least_direct_gap_with_spin_orbit_eV": 2.67}, "structure": {"cell": {"a": 8.339, "c": 6.073}, "sites": [["Sn", "4d", 0, 0.5, 0.25], ["Ge", "8h", 0.1585, 0.1711, 0], ["O", "8g", 0.3236, 0.8236, 0.25], ["O", "8h", 0.1082, 0.6269, 0]], "relaxed_in": "r²SCAN", "starting_structure": "a guess, made by putting other elements into another crystal's structure, and relaxing or resizing it with learned potentials"}, "ground_state": {"method": "r²SCAN", "program": "dft", "energy_above_hull_meV_per_atom": 142, "band_gap_eV": 2.03, "band_gap_with_spin_orbit_eV": 2.04, "magnetic_order": "none"}, "run_times": {"this_property": ["HSE06 single point with band energies (28 atoms, 36 k-points, bands at 2 k-points): 52 s on 16 vCPUs (AMD EPYC).", "HSE06 single point (28 atoms, 8 k-points): 21 s on 16 vCPUs (AMD EPYC).", "HSE06+SOC single point (28 atoms, 8 k-points): 91 s on 16 vCPUs (AMD EPYC).", "Together these used 44 vCPU-minutes."]}}